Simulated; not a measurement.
{"series": "On the (110) face of a rutile dioxide, TiF₄ hands one F to a metal atom, while the rest of it bonds to an O atom", "what_changes": "the compound", "about": "These values are gathered from the members' own records, and the series may have further members that aren't given here. A pair of members is compared in the methods that have both. The methods disagree on it if two put it in opposite orders, each by more than any stated margin, and it's otherwise too close to tell if one is within that margin. Signs are counted likewise. A percentage is null where the mean size is within the margin. Agreement between methods doesn't show that they're right.", "quantities": [{"quantity": "the adsorption energy, in eV", "methods_and_checks": ["A model of a step in thermal atomic layer etching. Materials and reagents are varied systematically, so this pair needn't be a known or workable etch. A star marks what is bound to the surface. Each gas is the one written molecule, though some would condense or form dimers, as those of Al and Ga do strongly. Plane-wave PAW DFT on slabs in the DFT code, with no zero-point terms. A learned potential proposed the structures, r²SCAN+rVV10 converged them, and any other method is a single point on those. This sort of step hasn't been checked against measurements on surfaces. RPBE has no dispersion term, so can put a state that dispersion binds, as it does a large adsorbed molecule, far too high. The methods' agreement is therefore also counted without it. A search with twice the effort and another seed led DFT to a highest saddle or a product over 0.1 eV lower in 8 of 28 repeated cases (by up to 1.19 eV), and to another sort of outcome in 3. On bare oxides alone, it found a lower one in 4 of 7. Products in which the halogen has also taken the site of one of the surface's O weren't sought, so the series leave out the few that turned up. "], "members": [{"member": "SnO₂", "note": "O* + TiF₄ → O–TiF₃* + F*. The gas is bound as an adduct, by its Ti to the surface's O. A ligand has all but passed to the surface. Its own record lists a doubt.", "r²SCAN+rVV10": -2.21, "HSE06-D3(BJ)": -2.2, "rev-vdW-DF2": -1.7, "RPBE": -0.87, "ωB97M-V": -2.25}, {"member": "TiO₂", "note": "O* + TiF₄ → O–TiF₃* + F*. The gas is bound as an adduct, by its Ti to the surface's O. A ligand has all but passed to the surface. Its own record lists a doubt.", "r²SCAN+rVV10": -1.72, "HSE06-D3(BJ)": -1.6, "rev-vdW-DF2": -1.19, "RPBE": 0.27, "ωB97M-V": -1.62}], "agreement": {"margin": 0.03, "all methods but RPBE": {"on_each_member's_sign": {"agree": 2, "disagree": 0}, "on_each_pair's_order": {"agree": 1, "disagree": 0}}, "all methods": {"on_each_member's_sign": {"agree": 1, "disagree": 1}, "on_each_pair's_order": {"agree": 1, "disagree": 0}}, "HSE06-D3(BJ) against r²SCAN+rVV10": {"on_each_member's_sign": {"agree": 2, "disagree": 0}, "on_each_pair's_order": {"agree": 1, "disagree": 0}, "mean_difference": 0.065, "mean_absolute_difference_as_percent_of_the_mean_size": 3.3, "mean_absolute_difference_in_changes_between_members_as_percent_of_their_mean_size": 22.4}, "rev-vdW-DF2 against r²SCAN+rVV10": {"on_each_member's_sign": {"agree": 2, "disagree": 0}, "on_each_pair's_order": {"agree": 1, "disagree": 0}, "mean_difference": 0.52, "mean_absolute_difference_as_percent_of_the_mean_size": 26.5, "mean_absolute_difference_in_changes_between_members_as_percent_of_their_mean_size": 4.1}, "ωB97M-V against r²SCAN+rVV10": {"on_each_member's_sign": {"agree": 2, "disagree": 0}, "on_each_pair's_order": {"agree": 1, "disagree": 0}, "mean_difference": 0.03, "mean_absolute_difference_as_percent_of_the_mean_size": 3.6, "mean_absolute_difference_in_changes_between_members_as_percent_of_their_mean_size": 28.6}, "RPBE against r²SCAN+rVV10": {"on_each_member's_sign": {"agree": 1, "disagree": 1}, "on_each_pair's_order": {"agree": 1, "disagree": 0}, "mean_difference": 1.67, "mean_absolute_difference_as_percent_of_the_mean_size": 84.7, "mean_absolute_difference_in_changes_between_members_as_percent_of_their_mean_size": 132.7}}}, {"quantity": "the reaction energy, in eV", "methods_and_checks": ["A model of a step in thermal atomic layer etching. Materials and reagents are varied systematically, so this pair needn't be a known or workable etch. A star marks what is bound to the surface. Each gas is the one written molecule, though some would condense or form dimers, as those of Al and Ga do strongly. Plane-wave PAW DFT on slabs in the DFT code, with no zero-point terms. A learned potential proposed the structures, r²SCAN+rVV10 converged them, and any other method is a single point on those. This sort of step hasn't been checked against measurements on surfaces. RPBE has no dispersion term, so can put a state that dispersion binds, as it does a large adsorbed molecule, far too high. The methods' agreement is therefore also counted without it. A search with twice the effort and another seed led DFT to a highest saddle or a product over 0.1 eV lower in 8 of 28 repeated cases (by up to 1.19 eV), and to another sort of outcome in 3. On bare oxides alone, it found a lower one in 4 of 7. Products in which the halogen has also taken the site of one of the surface's O weren't sought, so the series leave out the few that turned up. "], "members": [{"member": "SnO₂", "note": "O* + TiF₄ → O–TiF₃* + F*. Its own record lists a doubt.", "r²SCAN+rVV10": -2.15, "HSE06-D3(BJ)": -2.13, "rev-vdW-DF2": -1.57, "RPBE": -0.66, "ωB97M-V": -2.21}, {"member": "TiO₂", "note": "O* + TiF₄ → O–TiF₃* + F*. It's to the lowest product that was found, and not the path's own. Its own record lists a doubt.", "r²SCAN+rVV10": -1.77, "HSE06-D3(BJ)": -1.83, "rev-vdW-DF2": -1.41, "RPBE": -0.42, "ωB97M-V": -1.8}], "agreement": {"margin": 0.03, "all methods but RPBE": {"on_each_member's_sign": {"agree": 2, "disagree": 0}, "on_each_pair's_order": {"agree": 1, "disagree": 0}}, "all methods": {"on_each_member's_sign": {"agree": 2, "disagree": 0}, "on_each_pair's_order": {"agree": 1, "disagree": 0}}, "HSE06-D3(BJ) against r²SCAN+rVV10": {"on_each_member's_sign": {"agree": 2, "disagree": 0}, "on_each_pair's_order": {"agree": 1, "disagree": 0}, "mean_difference": -0.02, "mean_absolute_difference_as_percent_of_the_mean_size": 2.0, "mean_absolute_difference_in_changes_between_members_as_percent_of_their_mean_size": 21.1}, "rev-vdW-DF2 against r²SCAN+rVV10": {"on_each_member's_sign": {"agree": 2, "disagree": 0}, "on_each_pair's_order": {"agree": 1, "disagree": 0}, "mean_difference": 0.47, "mean_absolute_difference_as_percent_of_the_mean_size": 24.0, "mean_absolute_difference_in_changes_between_members_as_percent_of_their_mean_size": 57.9}, "ωB97M-V against r²SCAN+rVV10": {"on_each_member's_sign": {"agree": 2, "disagree": 0}, "on_each_pair's_order": {"agree": 1, "disagree": 0}, "mean_difference": -0.045, "mean_absolute_difference_as_percent_of_the_mean_size": 2.3, "mean_absolute_difference_in_changes_between_members_as_percent_of_their_mean_size": 7.9}, "RPBE against r²SCAN+rVV10": {"on_each_member's_sign": {"agree": 2, "disagree": 0}, "on_each_pair's_order": {"agree": 1, "disagree": 0}, "mean_difference": 1.42, "mean_absolute_difference_as_percent_of_the_mean_size": 72.4, "mean_absolute_difference_in_changes_between_members_as_percent_of_their_mean_size": 36.8}}}]}